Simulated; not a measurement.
{"property": "how strain changes a point defect's energies", "host": "zinc-blende GaAs", "formula": "GaAs", "defect": "B on a site of Ga paired with an interstitial H", "symbol": "B_Ga–H_i", "method": "Plane-wave PAW DFT, in a supercell of 256 sites with one k-point away from Γ, Gaussian smearing of 0.01 eV and no symmetry, at 0 K and without vibrations, dispersion or spin–orbit coupling. Each charge starts from its own lowest site, structure and spin, which a search of many sites, rebonded shapes and random moves had found in r²SCAN and HSE06, without strain and with an older build. HSE06 relaxed the atoms to 0.005 eV/Å without strain, and to 0.01 at each strain of the series. DD-r²SCAN and r²SCAN each moved the atoms again, without strain. Each method has its own lattice and elastic constants, and its cutoff's middle is 510 eV in HSE06, 570 eV in DD-r²SCAN and 570 eV in r²SCAN. DD-r²SCAN is a dielectric-dependent global hybrid on r²SCAN, whose 8.6% of exact exchange is the inverse of r²SCAN's optical permittivity. G₀W₀ gives only the slope of the host's gap, on r²SCAN's orbitals and lattice and among 6×6×6 k-points, and warned that its gap or screening isn't converged. Each relaxed cell was searched for lower electronic states, with an open shell's net spin held. A strained one starts from the unstrained structure and magnetic order, so another form may come lower under strain. Dipoles come from the stress less the perfect supercell's, averaged over the defect's own symmetry. Charged formation energies have Kumagai and Oba's correction, with r²SCAN's static permittivity and its slope in the strain. Their dipoles take the band edge's own slope, in place of the program's estimated offset.", "known_error": "Against measurements, and as a share of their mean size, HSE06 missed the volumes of 12 dopants in Si, Ge, GaAs and diamond by 20% on average, the pressure shifts of 16 levels in Si, Ge, GaAs and InP by 19%, and the traceless dipoles of 6 defects in Si and diamond by 26%, with every clear sign right. Most of those levels' shifts are largely the band's own. No other host was checked, and so no oxide or nitride.", "definitions": "Strain and stress are positive in tension. The conventional cell's a lies along x and its b in the plane of x and y, and tensors are listed as xx, yy, zz, yz, xz and xy. The elastic dipole is minus the formation energy's slope in the strain, with the atoms' chemical potentials fixed. The relaxation volume is that energy's slope in the pressure, where 1 Å³ is 6.24 meV/GPa. It's the crystal's change of volume at a fixed number of sites. An atom's listed neighbours are only its nearest, and may leave out bonds that are over about a tenth longer. A charged defect's values depend on where its electrons go, and have the Fermi level tied to the valence band's top unless they name the conduction band. Where a strain splits either edge, dipoles and slopes take its mean, while the series takes the highest valence state and the lowest conduction one. Under biaxial strain the crystal is a film on the named plane with a free face, and under uniaxial stress a bar along the named direction with free sides, both by linear elasticity. Slopes are for the printed orientation under each equivalent plane or direction. The series takes at each sign the one that lowers the energy most, as if the defect could turn. Each charge is oriented and turned by itself, so the difference of two charges' printed slopes needn't be a level's.", "notes": ["In HSE06's lowest form at the charge +1, the H that has 1 As at 1.54 Å also has 1 Ga at 1.95 Å, at the bond's other end."], "host_crystal": {"space_group": "F-43m", "a_b_c_Å": {"HSE06": [5.683, 5.683, 5.683], "DD-r²SCAN": [5.658, 5.658, 5.658], "r²SCAN": [5.668, 5.668, 5.668]}, "volume_per_atom_Å3": {"HSE06": 22.95, "DD-r²SCAN": 22.64, "r²SCAN": 22.76}, "bulk_modulus_GPa": {"HSE06": 72, "DD-r²SCAN": 75, "r²SCAN": 72}, "elastic_constants_in_HSE06_GPa": {"C11": 117, "C12": 50, "C44": 60}, "band_gap_eV": {"HSE06": 1.29, "DD-r²SCAN": 1.4, "r²SCAN": 0.96}, "gap_under_pressure_meV_per_GPa": {"HSE06": 118.0, "DD-r²SCAN": 113.3, "r²SCAN": 110.7, "G₀W₀": 123.9}, "dipole_to_add_per_unit_charge_for_the_conduction_band_in_HSE06_eV": [8.5, 8.5, 8.5, 0.0, 0.0, 0.0]}, "states": [{"charge": 1, "net_spin_μB": 0, "structure_in_HSE06": {"point_group_within_0.04_Å": "m", "in_words": "One B has 4 As at 2.13 to 2.17 Å, and lies on a site of Ga, which in the perfect crystal has 4 neighbours at a mean 2.46 Å. One H lies between the sites, with 1 As at 1.54 Å. The host's other largest moves are Ga by 0.54 Å, As by 0.53 Å, As by 0.30 Å and As by 0.30 Å.", "nearest_atoms_Å": ["H -0.22 -0.99 -0.99", "B 0.22 0.99 0.99", "As -1.19 -0.15 -0.15", "Ga 0.52 -2.26 -2.26", "As -1.04 2.21 2.21", "As 1.46 2.17 -0.33", "As 1.46 -0.33 2.17"]}, "Bader_charges_and_volumes_in_HSE06": "B +0.24 e and 10.2 Å³; H -0.33 e and 7.6 Å³; the perfect host's As -0.81 e and 29.4 Å³; the perfect host's Ga +0.81 e and 16.5 Å³", "elastic_dipole_eV": {"HSE06": [-5.5, -3.6, -3.6, 2.4, -1.0, -1.0], "DD-r²SCAN": [-5.1, -3.3, -3.3, 2.3, -1.0, -1.0], "r²SCAN": [-4.9, -3.2, -3.2, 2.2, -1.0, -1.0]}, "relaxation_volume_Å3": {"HSE06": -9.4, "DD-r²SCAN": -8.4, "r²SCAN": -8.3}, "relaxation_volume_with_the_Fermi_level_at_the_conduction_band_Å3": {"HSE06": 9.5, "DD-r²SCAN": 9.8, "r²SCAN": 9.5}, "slopes_of_the_formation_energy": {"meV_per_%_of_biaxial_strain": {"(0 0 1), (0 1 0)": {"HSE06": 60, "DD-r²SCAN": 56, "r²SCAN": 53}, "(1 0 0)": {"HSE06": 26, "DD-r²SCAN": 23, "r²SCAN": 22}}, "meV_per_%_of_strain_under_uniaxial_stress": {"[1 1 0], [1 0 1]": {"HSE06": 40, "DD-r²SCAN": 37, "r²SCAN": 36}, "[1 -1 0], [1 0 -1]": {"HSE06": 20, "DD-r²SCAN": 18, "r²SCAN": 16}, "[0 1 1]": {"HSE06": -12, "DD-r²SCAN": -12, "r²SCAN": -12}, "[0 1 -1]": {"HSE06": 37, "DD-r²SCAN": 35, "r²SCAN": 33}}}}, {"charge": 0, "net_spin_μB": 1, "structure_in_HSE06": {"point_group_within_0.04_Å": "3m", "in_words": "One B has 1 H at 1.23 Å and 3 As at 2.13 Å, and lies 0.37 Å from a site of Ga, which in the perfect crystal has 4 neighbours at a mean 2.46 Å. One H lies between the sites, with 1 B at 1.23 Å. The host's other largest moves are As by 0.43 Å. The largest moments, in μB, are 0.52 on As and 0.11 on B.", "nearest_atoms_Å": ["B -0.35 0.35 -0.35", "H 0.35 -0.35 0.35", "As 1.53 -1.53 1.53", "As 1.05 1.48 -1.48", "As -1.48 -1.05 -1.48", "As -1.48 1.48 1.05"]}, "Bader_charges_and_volumes_in_HSE06": "B +0.67 e and 8.5 Å³; H -0.53 e and 7.6 Å³", "elastic_dipole_eV": {"HSE06": [-3.1, -3.1, -3.1, -4.0, 4.0, -4.0], "DD-r²SCAN": [-3.0, -3.0, -3.0, -4.0, 4.0, -4.0], "r²SCAN": [-3.0, -3.0, -3.0, -3.9, 3.9, -3.9]}, "relaxation_volume_Å3": {"HSE06": -7.0, "DD-r²SCAN": -6.4, "r²SCAN": -6.5}, "slopes_of_the_formation_energy": {"meV_per_%_of_biaxial_strain": {"(0 0 1), (0 1 0), (1 0 0)": {"HSE06": 36, "DD-r²SCAN": 34, "r²SCAN": 34}}, "meV_per_%_of_strain_under_uniaxial_stress": {"[1 1 0], [1 0 -1], [0 1 1]": {"HSE06": 58, "DD-r²SCAN": 57, "r²SCAN": 56}, "[1 -1 0], [0 1 -1], [1 0 1]": {"HSE06": -23, "DD-r²SCAN": -23, "r²SCAN": -23}}}}, {"charge": -1, "net_spin_μB": 0, "structure_in_HSE06": {"point_group_within_0.04_Å": "3m", "in_words": "One B has 1 H at 1.21 Å and 3 As at 2.13 Å, and lies 1.07 Å from a site of Ga, which in the perfect crystal has 4 neighbours at a mean 2.46 Å. One H lies between the sites, with 1 B at 1.21 Å.", "nearest_atoms_Å": ["B 0.35 -0.35 0.35", "H -0.35 0.35 -0.35", "As -0.37 -2.21 -0.37", "As 2.21 0.37 -0.37", "As -0.37 0.37 2.21"]}, "Bader_charges_and_volumes_in_HSE06": "B +0.77 e and 7.8 Å³; H -0.65 e and 6.3 Å³", "elastic_dipole_eV": {"HSE06": [-5.9, -5.9, -5.9, -3.2, 3.2, -3.2], "DD-r²SCAN": [-5.6, -5.6, -5.6, -3.3, 3.3, -3.3], "r²SCAN": [-5.5, -5.5, -5.5, -3.2, 3.2, -3.2]}, "relaxation_volume_Å3": {"HSE06": -13.1, "DD-r²SCAN": -12.1, "r²SCAN": -12.2}, "relaxation_volume_with_the_Fermi_level_at_the_conduction_band_Å3": {"HSE06": -32.0, "DD-r²SCAN": -30.2, "r²SCAN": -30.0}, "slopes_of_the_formation_energy": {"meV_per_%_of_biaxial_strain": {"(0 0 1), (0 1 0), (1 0 0)": {"HSE06": 68, "DD-r²SCAN": 65, "r²SCAN": 63}}, "meV_per_%_of_strain_under_uniaxial_stress": {"[1 1 0], [1 0 -1], [0 1 1]": {"HSE06": 66, "DD-r²SCAN": 65, "r²SCAN": 64}, "[1 -1 0], [0 1 -1], [1 0 1]": {"HSE06": 0, "DD-r²SCAN": -1, "r²SCAN": -1}}}}], "levels": [{"transition": "(+1/0)", "above_the_valence_band_eV": {"HSE06": 0.42, "DD-r²SCAN": 0.33, "r²SCAN": 0.15}, "growth_of_its_distance_from_the_valence_band_meV_per_GPa": {"HSE06": 15, "DD-r²SCAN": 12, "r²SCAN": 11}, "growth_of_its_distance_from_the_conduction_band_meV_per_GPa": {"HSE06": 103, "DD-r²SCAN": 101, "r²SCAN": 100}}, {"transition": "(0/-1)", "above_the_valence_band_eV": {"HSE06": 0.57, "DD-r²SCAN": 0.57, "r²SCAN": 0.37}, "growth_of_its_distance_from_the_valence_band_meV_per_GPa": {"HSE06": -38, "DD-r²SCAN": -35, "r²SCAN": -35}, "growth_of_its_distance_from_the_conduction_band_meV_per_GPa": {"HSE06": 156, "DD-r²SCAN": 148, "r²SCAN": 146}}], "agreement_of_the_methods": "Each of the defect's volumes and slopes has 3 methods. Of the 20 that aren't close to zero, they agree on every sign, and their range is a median 7% of the largest size. They agree on the order of the charges' volumes.", "series_in_HSE06": {"hydrostatic_pressure": {"volume_change_%": [-1.5, 0.0, 1.5], "pressure_GPa": [1.12, 0.0, -1.04], "band_gap_eV": [1.413, 1.285, 1.158], "charge_+1": {"change_in_formation_energy_meV": [-65, 0, 62], "the_same_at_the_conduction_band_meV": [63, 0, -65], "mean_distance_from_B_to_its_4_nearest_As_Å": [2.141, 2.151, 2.162], "mean_distance_from_H_to_its_1_nearest_As_Å": [1.535, 1.537, 1.54]}, "charge_0": {"change_in_formation_energy_meV": [-49, 0, 45], "mean_distance_from_B_to_its_1_nearest_H_Å": [1.228, 1.227, 1.226], "mean_distance_from_H_to_its_1_nearest_B_Å": [1.228, 1.227, 1.226]}, "charge_-1": {"change_in_formation_energy_meV": [-93, 0, 85], "mean_distance_from_B_to_its_1_nearest_H_Å": [1.207, 1.207, 1.207], "mean_distance_from_H_to_its_1_nearest_B_Å": [1.207, 1.207, 1.207]}, "(+1/0)_above_the_valence_band_eV": [0.436, 0.42, 0.404], "(0/-1)_above_the_valence_band_eV": [0.529, 0.573, 0.613]}, "biaxial_strain_on_(0 0 1)_unless_another_is_named": {"strain_%": [-2.0, -1.0, 0.0, 1.0, 2.0], "stress_GPa": [-2.67, -1.29, 0.0, 1.2, 2.32], "volume_change_per_unit_strain": 1.15, "band_gap_eV": [1.393, 1.343, 1.285, 1.115, 0.947], "rise_of_the_valence_top_beyond_its_mean_slope_meV": [83, 39, 0, 72, 139], "what_spin–orbit_coupling_would_add_to_that_rise_meV": [1, 0, 0, -30, -49], "charge_+1": {"plane": ["(0 0 1)", "(0 0 1)", null, "(1 0 0)", "(1 0 0)"], "change_in_formation_energy_meV": [-51, -24, 0, 95, 181], "the_same_at_the_conduction_band_meV": [57, 34, 0, -75, -157], "mean_distance_from_B_to_its_4_nearest_As_Å": [2.134, 2.143, 2.151, 2.158, 2.165], "mean_distance_from_H_to_its_1_nearest_As_Å": [1.534, 1.535, 1.537, 1.539, 1.538]}, "charge_0": {"change_in_formation_energy_meV": [-86, -40, 0, 33, 60], "mean_distance_from_B_to_its_1_nearest_H_Å": [1.228, 1.228, 1.227, 1.226, 1.224], "mean_distance_from_H_to_its_1_nearest_B_Å": [1.228, 1.228, 1.227, 1.226, 1.224]}, "charge_-1": {"change_in_formation_energy_meV": [-231, -110, 0, -6, -15], "mean_distance_from_B_to_its_1_nearest_H_Å": [1.206, 1.207, 1.207, 1.207, 1.207], "mean_distance_from_H_to_its_1_nearest_B_Å": [1.206, 1.207, 1.207, 1.207, 1.207]}, "(+1/0)_above_the_valence_band_eV": [0.385, 0.405, 0.42, 0.359, 0.299], "(0/-1)_above_the_valence_band_eV": [0.428, 0.503, 0.573, 0.534, 0.499]}, "uniaxial_stress_along_[1 1 0]_unless_another_is_named": {"strain_%": [-1.0, 0.0, 1.0], "stress_GPa": [-1.25, 0.0, 1.19], "volume_change_per_unit_strain": 0.56, "band_gap_eV": [1.271, 1.285, 1.201], "rise_of_the_valence_top_beyond_its_mean_slope_meV": [60, 0, 34], "what_spin–orbit_coupling_would_add_to_that_rise_meV": [-25, 0, -7], "charge_+1": {"direction": ["[1 1 0]", null, "[0 1 1]"], "change_in_formation_energy_meV": [20, 0, 20], "the_same_at_the_conduction_band_meV": [6, 0, -64], "mean_distance_from_B_to_its_4_nearest_As_Å": [2.147, 2.151, 2.154], "mean_distance_from_H_to_its_1_nearest_As_Å": [1.537, 1.537, 1.538]}, "charge_0": {"direction": ["[1 1 0]", null, "[1 -1 0]"], "change_in_formation_energy_meV": [-59, 0, -25], "mean_distance_from_B_to_its_1_nearest_H_Å": [1.228, 1.227, 1.227], "mean_distance_from_H_to_its_1_nearest_B_Å": [1.228, 1.227, 1.227]}, "charge_-1": {"direction": ["[1 1 0]", null, "[1 -1 0]"], "change_in_formation_energy_meV": [-127, 0, -36], "mean_distance_from_B_to_its_1_nearest_H_Å": [1.207, 1.207, 1.207], "mean_distance_from_H_to_its_1_nearest_B_Å": [1.207, 1.207, 1.207]}, "(+1/0)_above_the_valence_band_eV": [0.342, 0.42, 0.375], "(0/-1)_above_the_valence_band_eV": [0.505, 0.573, 0.563]}}, "run_times": ["HSE06 relaxation and search for lower states of the perfect supercell, in the DFT code (256 atoms): 126 s on one H200.", "HSE06 relaxation and search for lower states, in the DFT code, 3 runs (257 atoms): 124 to 140 s each on one H200.", "HSE06 relaxations and searches for lower states under strain of the perfect supercell, in the DFT code (256 atoms): 252 s on one H100.", "HSE06 relaxations and searches for lower states under strain of the perfect supercell, in the DFT code, 5 runs (256 atoms): 242 to 463 s each on one H200.", "HSE06 relaxations and searches for lower states under strain, in the DFT code, 3 runs (257 atoms): 980 to 1,082 s each on one H200.", "DD-r²SCAN relaxation and search for lower states of the perfect supercell, in the DFT code (256 atoms): 180 s on one H100.", "DD-r²SCAN relaxation and search for lower states, in the DFT code, 3 runs (257 atoms): 178 to 187 s each on one H200.", "r²SCAN relaxation and search for lower states of the perfect supercell, in the DFT code (256 atoms): 332 s on 32 vCPUs (AMD EPYC).", "r²SCAN relaxation and search for lower states, in the DFT code, 3 runs (257 atoms): 639 to 914 s each on 32 vCPUs (AMD EPYC)."]}